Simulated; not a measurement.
{"title": "Ordered monolayers of R–OH (R = 1H,1H,2H,2H-perfluorodecyl) on bare Ni(111)", "method": "Plane-wave PAW DFT in VASP 6.6.1, at 0 K with no vibrations. rev-vdW-DF2 relaxed the structures, and r²SCAN+rVV10, optB88-vdW and BEEF-vdW are single points on those. The three vdW-DFs use VASP's recommended PAW datasets at 500 eV, and r²SCAN+rVV10 harder ones at 600 eV. The single points have real-space projectors, a dipole correction and on a metal a finer mesh of k-points than the relaxations. Smearing is Gaussian, of 0.15 eV on a metal and otherwise 0.03, and energies are extrapolated to none. At each density, rigid molecules with extended chains were packed from random starts, the learned potential PET-MAD-S with D3 relaxed and varied the best of those, and DFT relaxed the lowest few. The free molecule is the lowest of up to four conformers, with its chain extended. The face is a ferromagnet, with collinear spins.", "known_errors": "This kind of calculation missed our marks against measured monolayers, each of which was compared at its measured density, or else at the one with the lowest energy per molecule. For 33 layers the change of work function was off by 0.5 to 0.6 eV (69 to 87%, by the functional), mostly too negative, which is about as poor as guessing one value. Only 8 of those were measured from a clean face, and there rev-vdW-DF2 was off by 0.4 eV (56%). The tilts of 22 were off by 23° (109%), mostly too large. The thicknesses of 13 were off by 18%, and the densities of 18 by 19%, both mostly too small. The energies are unchecked. A second, harder search of 55 random layers found a packing over 0.1 eV lower for 3 of them, by up to 0.3 eV (16%). It moved their changes of work function, which depend strongly on the packing, by about 0.14 eV (12%) on average, and by up to 1.6 eV. Finer k-points moved 16 layers' energies by at most 0.02 eV (0.3% on average). The layer is a perfect crystal with at most three molecules in its cell, on a flat face. So small a cell can space the heads unevenly, which overstates a layer's crowding. A real layer has disordered chains, domains and pinholes, and may rebuild the face, as thiolates do on Cu, Ag and Au by binding adatoms. The search started from the stated form of the head, with acidic protons free to move, so another form may be lower. No barrier to forming the layer, or to its falling apart, was calculated. The energies leave out the entropy that a gas loses on binding, and any solvent, so they don't by themselves say which density forms. ", "face": {"name": "bare Ni(111)", "made": "The slab was cut from the bulk crystal, with 4 atomic layers. The lowest 2 are held at the bulk's places. It keeps the lattice constants of r²SCAN+rVV10, and was relaxed again in each layer's own cell."}, "molecule": {"formula": "C₁₀H₅F₁₇O", "smiles": "OCCC(F)(F)C(F)(F)C(F)(F)C(F)(F)C(F)(F)C(F)(F)C(F)(F)C(F)(F)F", "R": "1H,1H,2H,2H-perfluorodecyl"}, "equation": "R–OH → RO* + ½ H₂", "notation": "* marks what is on the face, and a negative energy is downhill from the clean face and the gas. A tilt is from the face's normal, and the thickness runs from the clean face's highest atom to each molecule's highest, both other than H, and is averaged over the cell's molecules. The change of work function is that of the vacuum level over the face, against that under the slab. The change of moment is the whole cell's spin less the clean slab's, and is uncertain by about 0.2 μB, a third of a thiolate's.", "layers": [{"molecules_per_nm²": 3.21, "area_per_molecule_Å²": 31.2, "molecules_in_the_cell": 1, "k_points": "7×9, and 5×6 in r²SCAN+rVV10", "energy_of_the_equation_per_molecule_eV": {"rev-vdW-DF2": -1.21, "r²SCAN+rVV10": -1.83, "optB88-vdW": -1.8, "BEEF-vdW": -0.97}, "energy_per_area_in_rev-vdW-DF2_eV_per_nm²": -3.9, "change_of_work_function_eV": {"rev-vdW-DF2": -0.54, "r²SCAN+rVV10": -0.19, "optB88-vdW": -0.49, "BEEF-vdW": -0.39}, "change_of_moment_per_molecule_μB": {"rev-vdW-DF2": 0.1, "r²SCAN+rVV10": -0.4, "optB88-vdW": 0.1, "BEEF-vdW": 0.1}, "work_function_of_the_clean_slab_eV": {"rev-vdW-DF2": 5.38, "r²SCAN+rVV10": 5.02, "optB88-vdW": 5.38, "BEEF-vdW": 5.28}, "tilt_of_each_tail_degrees": [44], "thickness_Å": 11.9, "gauche_bonds_within_the_cell's_tails": 0, "each_molecule's_bonds_to_the_face_Å": ["O–Ni 1.95, O–Ni 1.95, O–Ni 1.97"], "packings_relaxed_with_the_potential": 67, "DFT's_other_packings_above_it_eV_per_molecule": [0.01, 0.01]}, {"molecules_per_nm²": 2.75, "area_per_molecule_Å²": 36.4, "molecules_in_the_cell": 1, "k_points": "7×7, and 5×5 in r²SCAN+rVV10", "energy_of_the_equation_per_molecule_eV": {"rev-vdW-DF2": -1.21, "r²SCAN+rVV10": -1.63, "optB88-vdW": -1.7, "BEEF-vdW": -1.07}, "energy_per_area_in_rev-vdW-DF2_eV_per_nm²": -3.3, "change_of_work_function_eV": {"rev-vdW-DF2": -0.19, "r²SCAN+rVV10": 0.11, "optB88-vdW": -0.15, "BEEF-vdW": -0.05}, "change_of_moment_per_molecule_μB": {"rev-vdW-DF2": 0.1, "r²SCAN+rVV10": -0.4, "optB88-vdW": 0.0, "BEEF-vdW": 0.1}, "work_function_of_the_clean_slab_eV": {"rev-vdW-DF2": 5.36, "r²SCAN+rVV10": 5.01, "optB88-vdW": 5.38, "BEEF-vdW": 5.28}, "tilt_of_each_tail_degrees": [46], "thickness_Å": 11.7, "gauche_bonds_within_the_cell's_tails": 0, "each_molecule's_bonds_to_the_face_Å": ["O–Ni 1.95, O–Ni 1.95, O–Ni 1.96"], "packings_relaxed_with_the_potential": 55, "DFT's_other_packings_above_it_eV_per_molecule": [0.04, 0.07]}, {"molecules_per_nm²": 2.4, "area_per_molecule_Å²": 41.6, "molecules_in_the_cell": 1, "k_points": "7×7, and 5×5 in r²SCAN+rVV10", "energy_of_the_equation_per_molecule_eV": {"rev-vdW-DF2": -1.28, "r²SCAN+rVV10": -1.75, "optB88-vdW": -1.76, "BEEF-vdW": -1.05}, "energy_per_area_in_rev-vdW-DF2_eV_per_nm²": -3.1, "change_of_work_function_eV": {"rev-vdW-DF2": -0.76, "r²SCAN+rVV10": -0.58, "optB88-vdW": -0.74, "BEEF-vdW": -0.63}, "change_of_moment_per_molecule_μB": {"rev-vdW-DF2": 0.0, "r²SCAN+rVV10": -0.1, "optB88-vdW": 0.0, "BEEF-vdW": 0.1}, "work_function_of_the_clean_slab_eV": {"rev-vdW-DF2": 5.37, "r²SCAN+rVV10": 5.01, "optB88-vdW": 5.39, "BEEF-vdW": 5.27}, "tilt_of_each_tail_degrees": [54], "thickness_Å": 10.6, "gauche_bonds_within_the_cell's_tails": 0, "each_molecule's_bonds_to_the_face_Å": ["O–Ni 1.95, O–Ni 1.96, O–Ni 1.97"], "packings_relaxed_with_the_potential": 78, "DFT's_other_packings_above_it_eV_per_molecule": [0.05, 0.11]}], "between_the_densities": {"molecules_per_nm²_with_the_lowest_energy_per_molecule": {"rev-vdW-DF2": 2.4, "r²SCAN+rVV10": 3.21, "optB88-vdW": 3.21, "BEEF-vdW": 2.75}, "one_density_is_within_0.05_eV_of_the_lowest_in_every_method": false, "energy_of_each_added_molecule_eV": {"from 2.40 to 2.75 per nm²": {"rev-vdW-DF2": -0.8, "r²SCAN+rVV10": -0.8, "optB88-vdW": -1.3, "BEEF-vdW": -1.2}, "from 2.75 to 3.21 per nm²": {"rev-vdW-DF2": -1.2, "r²SCAN+rVV10": -3.0, "optB88-vdW": -2.4, "BEEF-vdW": -0.4}}, "note": "An added molecule's energy is a small difference between two layers, which magnifies their errors several times."}, "structure_of_one_layer": {"molecules_per_nm²": 3.21, "cell_Å": [[-1.225, 6.366, 0.0], [-4.901, 0.0, 0.0], [0.0, 0.0, 42.0]], "atoms_Å": ["Ni -4.90 1.41 1.00 held", "Ni -3.68 0.71 3.00 held", "Ni -3.67 6.36 5.01", "Ni -2.45 5.59 7.10", "Ni -1.23 3.54 1.00 held", "Ni -4.90 2.83 3.00 held", "Ni -3.68 2.10 5.07", "Ni -2.48 1.42 7.06", "Ni -2.45 5.66 1.00 held", "Ni -1.23 4.95 3.00 held", "Ni -4.90 4.23 5.00", "Ni -3.68 3.53 7.02", "Ni -2.45 1.41 1.00 held", "Ni -1.23 0.71 3.00 held", "Ni -6.13 6.36 5.02", "Ni -4.90 5.61 6.97", "Ni -3.68 3.54 1.00 held", "Ni -2.45 2.83 3.00 held", "Ni -1.23 2.11 5.01", "Ni -4.87 1.43 7.09", "Ni -4.90 5.66 1.00 held", "Ni -3.68 4.95 3.00 held", "Ni -2.45 4.26 5.04", "Ni -1.22 3.55 7.00", "O -1.23 0.72 8.39", "C -1.37 0.95 9.80", "C -2.17 -0.17 10.49", "C -1.26 -1.09 11.29", "F -0.52 -0.32 12.16", "F -0.35 -1.75 10.47", "C -2.02 -2.16 12.13", "F -2.57 -3.07 11.24", "F -3.04 -1.52 12.78", "C -1.19 -2.95 13.20", "F -0.20 -3.63 12.55", "F -0.64 -2.05 14.06", "C -2.01 -3.98 14.06", "F -3.03 -3.31 14.67", "F -2.53 -4.92 13.22", "C -1.19 -4.71 15.18", "F -0.18 -5.40 14.57", "F -0.66 -3.78 16.02", "C -2.01 -5.73 16.06", "F -3.01 -5.04 16.68", "F -2.55 -6.68 15.24", "C -1.18 -6.46 17.16", "F -0.65 -5.54 18.02", "F -0.17 -7.17 16.57", "C -1.98 -7.48 18.04", "F -1.12 -8.04 18.92", "F -2.97 -6.87 18.73", "F -2.51 -8.47 17.28", "H -0.36 1.06 10.23", "H -1.89 1.91 9.93", "H -2.72 -0.76 9.74", "H -2.90 0.25 11.19"]}, "run_times": ["rev-vdW-DF2 relaxation of a molecule in VASP, with the learned potential PET-MAD-S choosing the steps, 2 runs (33 atoms): 599 to 876 s each on 32 vCPUs (AMD EPYC).", "single points of a molecule in VASP, in rev-vdW-DF2, optB88-vdW, BEEF-vdW (33 atoms): 692 s on 32 vCPUs (AMD EPYC).", "single points of a molecule in VASP, in r²SCAN+rVV10 (33 atoms): 335 s on 32 vCPUs (AMD EPYC).", "rev-vdW-DF2 relaxation of a molecule in VASP, with the learned potential PET-MAD-S choosing the steps (2 atoms): 160 s on 8 vCPUs (AMD EPYC).", "single points of a molecule in VASP, in rev-vdW-DF2, optB88-vdW, BEEF-vdW (2 atoms): 206 s on 8 vCPUs (AMD EPYC).", "single points of a molecule in VASP, in r²SCAN+rVV10 (2 atoms): 183 s on 8 vCPUs (AMD EPYC).", "search over packings with the learned potential PET-MAD-S and D3, 3 runs (56 to 64 atoms): 220 to 360 s each on 16 vCPUs (AMD EPYC, Intel Xeon).", "rev-vdW-DF2 relaxation in VASP, with the learned potential PET-MAD-S choosing the steps, 10 runs (56 to 64 atoms): 6,977 to 33,229 s each on 32 vCPUs (AMD EPYC, Intel Xeon).", "rev-vdW-DF2 relaxation in VASP, with the learned potential PET-MAD-S choosing the steps, 8 runs (24 to 32 atoms): 1,903 to 3,690 s each on 16 vCPUs (AMD EPYC, Intel Xeon).", "single points in VASP, in rev-vdW-DF2, optB88-vdW, BEEF-vdW, with spin, 10 runs (24 to 64 atoms): 3,280 to 14,170 s each on 32 vCPUs (AMD EPYC, Intel Xeon).", "single points in VASP, in r²SCAN+rVV10, with spin, 6 runs (24 to 64 atoms): 6,404 to 27,491 s each on 32 vCPUs (AMD EPYC, Intel Xeon)."]}